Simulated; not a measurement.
{"property": "how strain changes a point defect's energies", "host": "bixbyite In2O3", "formula": "In2O3", "defect": "N on a site of O paired with Si on a site of In", "symbol": "N_O–Si_In", "method": "Plane-wave PAW DFT, in a supercell of 160 sites with one k-point away from Γ, Gaussian smearing of 0.01 eV and no symmetry, at 0 K and without vibrations, dispersion or spin–orbit coupling. Each charge starts from its own lowest site, structure and spin, which a search of many sites, rebonded shapes and random moves had found in r²SCAN and HSE06, without strain and with an older build. HSE06 relaxed the atoms to 0.005 eV/Å without strain, and to 0.01 at each strain of the series. DD-r²SCAN and r²SCAN each moved the atoms again, without strain. Each method has its own lattice and elastic constants, and its cutoff's middle is 510 eV in HSE06, 570 eV in DD-r²SCAN and 570 eV in r²SCAN. DD-r²SCAN is a dielectric-dependent global hybrid on r²SCAN, whose 23.2% of exact exchange is the inverse of r²SCAN's optical permittivity. Each relaxed cell was searched for lower electronic states, with an open shell's net spin held. A strained one starts from the unstrained structure and magnetic order, so another form may come lower under strain. Dipoles come from the stress less the perfect supercell's, averaged over the defect's own symmetry. Charged formation energies have Kumagai and Oba's correction, with r²SCAN's static permittivity and its slope in the strain. Their dipoles take the band edge's own slope, in place of the program's estimated offset.", "known_error": "Against measurements, and as a share of their mean size, HSE06 missed the volumes of 12 dopants in Si, Ge, GaAs and diamond by 20% on average, the pressure shifts of 16 levels in Si, Ge, GaAs and InP by 19%, and the traceless dipoles of 6 defects in Si and diamond by 26%, with every clear sign right. Most of those levels' shifts are largely the band's own. No other host was checked, and so no oxide or nitride.", "definitions": "Strain and stress are positive in tension. The conventional cell's a lies along x and its b in the plane of x and y, and tensors are listed as xx, yy, zz, yz, xz and xy. The elastic dipole is minus the formation energy's slope in the strain, with the atoms' chemical potentials fixed. The relaxation volume is that energy's slope in the pressure, where 1 Å³ is 6.24 meV/GPa. It's the crystal's change of volume at a fixed number of sites. An atom's listed neighbours are only its nearest, and may leave out bonds that are over about a tenth longer. A charged defect's values depend on where its electrons go, and have the Fermi level tied to the valence band's top unless they name the conduction band. Where a strain splits either edge, dipoles and slopes take its mean, while the series takes the highest valence state and the lowest conduction one. Under biaxial strain the crystal is a film on the named plane with a free face, and under uniaxial stress a bar along the named direction with free sides, both by linear elasticity. Slopes are for the printed orientation under each equivalent plane or direction. The series takes at each sign the one that lowers the energy most, as if the defect could turn. Each charge is oriented and turned by itself, so the difference of two charges' printed slopes needn't be a level's. The values hold only for the printed form and its copies under the host's symmetry. Any form on an unlike site or along an unlike bond wasn't strained, though it can lie close in energy and have slopes of the other sign.", "notes": ["By the search it can also take the charge 0, +2 and +5, at which it wasn't strained.", "All the methods share a supercell and k-point that needn't have the host's symmetry. Where an unpaired electron has nearly equal orbitals to choose from, that can pick one or turn the dipole.", "In HSE06 the correction for the charge's images gives +6 Å³ of the relaxation volume of the charge +4, which is less sure for that.", "In HSE06 the correction for the charge's images gives +3 Å³ of the relaxation volume of the charge +3, which is less sure for that."], "host_crystal": {"space_group": "Ia-3", "a_b_c_Å": {"HSE06": [10.139, 10.139, 10.139], "DD-r²SCAN": [10.079, 10.079, 10.079], "r²SCAN": [10.157, 10.157, 10.157]}, "volume_per_atom_Å3": {"HSE06": 13.03, "DD-r²SCAN": 12.8, "r²SCAN": 13.1}, "bulk_modulus_GPa": {"HSE06": 171, "DD-r²SCAN": 186, "r²SCAN": 169}, "elastic_constants_in_HSE06_GPa": {"C11": 260, "C12": 127, "C44": 67}, "band_gap_eV": {"HSE06": 2.64, "DD-r²SCAN": 3.67, "r²SCAN": 1.67}, "gap_under_pressure_meV_per_GPa": {"HSE06": 37.1, "DD-r²SCAN": 35.6, "r²SCAN": 33.7}, "dipole_to_add_per_unit_charge_for_the_conduction_band_in_HSE06_eV": [6.3, 6.3, 6.3, 0.0, 0.0, 0.0]}, "states": [{"charge": 4, "net_spin_μB": 0, "structure_in_HSE06": {"point_group_within_0.1_Å": "1", "in_words": "One Si has 3 O at 1.60 to 1.65 Å and 1 N at 1.78 Å, and lies 0.75 Å from a site of In, which in the perfect crystal has 6 neighbours at a mean 2.19 Å. One N lies between the sites, with 2 O at 1.42 to 1.45 Å and 1 Si at 1.78 Å. A site of O, which in the perfect crystal has 4 neighbours at a mean 2.18 Å, is empty, with 3 In at 2.33 to 2.45 Å and 1 Si at 2.68 Å from its middle. The host's other largest moves are O by 0.34 Å and O by 0.30 Å.", "nearest_atoms_Å": ["Si -0.47 -0.51 1.20", "N -0.18 -0.56 -0.55", "O -1.33 -1.15 -1.13", "O 0.93 -1.48 -0.79", "O -1.02 0.95 1.58", "O 0.85 -1.08 1.96", "O -1.67 -1.56 1.61", "In -0.38 2.50 -2.18", "In 1.94 -0.13 -2.25", "In 2.38 2.57 0.23"]}, "Bader_charges_and_volumes_in_HSE06": "Si +3.25 e and 3.0 Å³; N -0.47 e and 12.0 Å³; the perfect host's In +1.97 e and 12.1 Å³; the perfect host's O -1.32 e and 13.6 Å³", "elastic_dipole_eV": {"HSE06": [5.1, 10.0, 18.0, 1.4, 1.7, 0.2], "DD-r²SCAN": [4.6, 9.8, 18.0, 1.6, 1.8, 0.3], "r²SCAN": [5.2, 10.0, 18.0, 1.4, 1.5, 0.2]}, "relaxation_volume_Å3": {"HSE06": 10.3, "DD-r²SCAN": 9.3, "r²SCAN": 10.5}, "relaxation_volume_with_the_Fermi_level_at_the_conduction_band_Å3": {"HSE06": 34.1, "DD-r²SCAN": 32.1, "r²SCAN": 32.1}, "slopes_of_the_formation_energy": {"meV_per_%_of_biaxial_strain": {"(0 0 1)": {"HSE06": 25, "DD-r²SCAN": 39, "r²SCAN": 27}, "(0 1 0)": {"HSE06": -133, "DD-r²SCAN": -127, "r²SCAN": -131}, "(1 0 0)": {"HSE06": -230, "DD-r²SCAN": -232, "r²SCAN": -228}}, "meV_per_%_of_strain_under_uniaxial_stress": {"[1 1 0]": {"HSE06": 5, "DD-r²SCAN": 10, "r²SCAN": 6}, "[1 -1 0]": {"HSE06": 11, "DD-r²SCAN": 17, "r²SCAN": 12}, "[1 0 -1]": {"HSE06": -22, "DD-r²SCAN": -21, "r²SCAN": -24}, "[1 0 1]": {"HSE06": -68, "DD-r²SCAN": -67, "r²SCAN": -65}, "[0 1 -1]": {"HSE06": -60, "DD-r²SCAN": -59, "r²SCAN": -59}, "[0 1 1]": {"HSE06": -96, "DD-r²SCAN": -101, "r²SCAN": -97}}}}, {"charge": 3, "net_spin_μB": 1, "structure_in_HSE06": {"point_group_within_0.04_Å": "1", "in_words": "One N lies between the sites, with 1 O at 1.35 Å and 1 Si at 1.78 Å. One Si has 4 O at 1.72 to 1.82 Å and 1 N at 1.78 Å, and lies 0.53 Å from a site of In, which in the perfect crystal has 6 neighbours at a mean 2.19 Å. A site of O, which in the perfect crystal has 4 neighbours at a mean 2.18 Å, is empty, with 3 In at 2.27 to 2.37 Å and 1 Si at 2.52 Å from its middle. The host's other largest moves are O by 0.34 Å. The largest moments, in μB, are 0.63 on N and 0.21 on O.", "nearest_atoms_Å": ["N 0.31 0.30 0.50", "Si 0.38 0.33 -1.28", "O 1.30 1.12 0.92", "O -0.67 -0.93 -1.83", "O 1.43 1.56 -1.88", "O -0.99 1.50 -1.53", "O 1.77 -0.83 -1.51", "In -2.14 0.42 2.18", "In -2.20 -1.89 -0.47", "In 0.18 -2.27 2.23"]}, "Bader_charges_and_volumes_in_HSE06": "N -0.71 e and 14.5 Å³; Si +3.24 e and 3.0 Å³", "elastic_dipole_eV": {"HSE06": [-2.1, -3.2, 6.1, 2.0, 3.1, -2.6], "DD-r²SCAN": [-2.6, -3.9, 5.5, 2.2, 3.3, -2.5], "r²SCAN": [-1.8, -3.1, 5.8, 2.1, 3.3, -2.2]}, "relaxation_volume_Å3": {"HSE06": 0.2, "DD-r²SCAN": -0.3, "r²SCAN": 0.3}, "relaxation_volume_with_the_Fermi_level_at_the_conduction_band_Å3": {"HSE06": 18.1, "DD-r²SCAN": 16.8, "r²SCAN": 16.5}, "slopes_of_the_formation_energy": {"meV_per_%_of_biaxial_strain": {"(0 0 1)": {"HSE06": 112, "DD-r²SCAN": 121, "r²SCAN": 108}, "(0 1 0)": {"HSE06": -71, "DD-r²SCAN": -68, "r²SCAN": -71}, "(1 0 0)": {"HSE06": -49, "DD-r²SCAN": -43, "r²SCAN": -46}}, "meV_per_%_of_strain_under_uniaxial_stress": {"[1 1 0]": {"HSE06": 72, "DD-r²SCAN": 74, "r²SCAN": 66}, "[1 -1 0]": {"HSE06": 4, "DD-r²SCAN": 9, "r²SCAN": 7}, "[1 0 -1]": {"HSE06": 18, "DD-r²SCAN": 20, "r²SCAN": 19}, "[1 0 1]": {"HSE06": -65, "DD-r²SCAN": -67, "r²SCAN": -67}, "[0 1 -1]": {"HSE06": 9, "DD-r²SCAN": 14, "r²SCAN": 12}, "[0 1 1]": {"HSE06": -43, "DD-r²SCAN": -43, "r²SCAN": -43}}}}], "levels": [{"transition": "(+4/+3)", "above_the_valence_band_eV": {"HSE06": 1.24, "DD-r²SCAN": 1.44, "r²SCAN": 0.33}, "growth_of_its_distance_from_the_valence_band_meV_per_GPa": {"HSE06": -63, "DD-r²SCAN": -60, "r²SCAN": -64}, "growth_of_its_distance_from_the_conduction_band_meV_per_GPa": {"HSE06": 100, "DD-r²SCAN": 95, "r²SCAN": 97}}], "agreement_of_the_methods": "Each of the defect's volumes and slopes has 3 methods. Of the 23 that aren't close to zero, they agree on every sign, and their range is a median 9% of the largest size. They agree on the order of the charges' volumes.", "series_in_HSE06": {"hydrostatic_pressure": {"volume_change_%": [-1.5, 0.0, 1.5], "pressure_GPa": [2.66, 0.0, -2.47], "band_gap_eV": [2.734, 2.637, 2.543], "charge_+4": {"change_in_formation_energy_meV": [160, 0, -170], "the_same_at_the_conduction_band_meV": [546, 0, -548], "mean_distance_from_Si_to_its_3_nearest_O_Å": [1.623, 1.626, 1.629], "mean_distance_from_N_to_its_2_nearest_O_Å": [1.436, 1.437, 1.438]}, "charge_+3": {"change_in_formation_energy_meV": [-3, 0, -11], "the_same_at_the_conduction_band_meV": [287, 0, -295], "mean_distance_from_N_to_its_1_nearest_O_Å": [1.346, 1.348, 1.349], "mean_distance_from_Si_to_its_4_nearest_O_Å": [1.767, 1.773, 1.779]}, "(+4/+3)_above_the_valence_band_eV": [1.078, 1.241, 1.401]}, "biaxial_strain_on_(0 0 1)_unless_another_is_named": {"strain_%": [-2.0, -1.0, 0.0, 1.0, 2.0], "stress_GPa": [-5.54, -2.7, 0.0, 2.56, 4.99], "volume_change_per_unit_strain": 1.02, "band_gap_eV": [2.72, 2.685, 2.637, 2.558, 2.467], "rise_of_the_valence_top_beyond_its_mean_slope_meV": [38, 15, 0, 13, 33], "charge_+4": {"plane": ["(0 0 1)", "(0 0 1)", null, "(1 0 0)", "(1 0 0)"], "change_in_formation_energy_meV": [43, 22, 0, -187, -364], "the_same_at_the_conduction_band_meV": [373, 212, 0, -505, -1046], "mean_distance_from_Si_to_its_3_nearest_O_Å": [1.62, 1.623, 1.626, 1.627, 1.628], "mean_distance_from_N_to_its_2_nearest_O_Å": [1.433, 1.435, 1.437, 1.437, 1.436]}, "charge_+3": {"plane": ["(0 0 1)", "(0 0 1)", null, "(0 1 0)", "(0 1 0)"], "change_in_formation_energy_meV": [-147, -74, 0, -40, -72], "the_same_at_the_conduction_band_meV": [101, 68, 0, -279, -584], "mean_distance_from_N_to_its_1_nearest_O_Å": [1.345, 1.346, 1.348, 1.348, 1.349], "mean_distance_from_Si_to_its_4_nearest_O_Å": [1.762, 1.768, 1.773, 1.776, 1.779]}, "(+4/+3)_above_the_valence_band_eV": [1.052, 1.145, 1.241, 1.388, 1.534]}, "uniaxial_stress_along_[1 1 0]_unless_another_is_named": {"strain_%": [-1.0, 0.0, 1.0], "stress_GPa": [-1.81, 0.0, 1.74], "volume_change_per_unit_strain": 0.35, "band_gap_eV": [2.654, 2.637, 2.612], "rise_of_the_valence_top_beyond_its_mean_slope_meV": [5, 0, 3], "charge_+4": {"direction": ["[1 -1 0]", null, "[0 1 1]"], "change_in_formation_energy_meV": [3, 0, -81], "the_same_at_the_conduction_band_meV": [69, 0, -183], "mean_distance_from_Si_to_its_3_nearest_O_Å": [1.625, 1.626, 1.627], "mean_distance_from_N_to_its_2_nearest_O_Å": [1.436, 1.437, 1.436]}, "charge_+3": {"direction": ["[1 1 0]", null, "[1 0 1]"], "change_in_formation_energy_meV": [-60, 0, -57], "the_same_at_the_conduction_band_meV": [-10, 0, -133], "mean_distance_from_N_to_its_1_nearest_O_Å": [1.347, 1.348, 1.347], "mean_distance_from_Si_to_its_4_nearest_O_Å": [1.772, 1.773, 1.774]}, "(+4/+3)_above_the_valence_band_eV": [1.179, 1.241, 1.266]}}, "run_times": ["HSE06 relaxation and search for lower states of the perfect supercell, in the DFT code (160 atoms): 33 s on one H200.", "HSE06 relaxation and search for lower states, in the DFT code, 2 runs (160 atoms): 34 to 36 s each on one H100.", "HSE06 relaxations and searches for lower states under strain of the perfect supercell, in the DFT code (160 atoms): 53 s on one H100.", "HSE06 relaxations and searches for lower states under strain of the perfect supercell, in the DFT code, 7 runs (160 atoms): 56 to 116 s each on one H200.", "HSE06 relaxations and searches for lower states under strain, in the DFT code, 2 runs (160 atoms): 224 to 226 s each on one H100.", "DD-r²SCAN relaxation and search for lower states of the perfect supercell, in the DFT code (160 atoms): 50 s on one H100.", "DD-r²SCAN relaxation and search for lower states, in the DFT code, 2 runs (160 atoms): 46 to 47 s each on one H100.", "r²SCAN relaxation and search for lower states of the perfect supercell, in the DFT code (160 atoms): 91 s on 16 vCPUs (AMD EPYC).", "r²SCAN relaxation and search for lower states, in the DFT code, 2 runs (160 atoms): 114 to 137 s each on 16 vCPUs (AMD EPYC)."]}